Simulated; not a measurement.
{"series": "Thermal ALD from Ni(CH2CHCH2)2 and Si2H6", "what_changes": "the film or its face", "about": "These values are gathered from the members' own records, and the series may have further members that aren't given here. A pair of members is compared in the methods that have both. The methods disagree on it if two put it in opposite orders, each by more than any stated margin, and it's otherwise too close to tell if one is within that margin. Signs are counted likewise. A percentage is null where the mean size is within the margin. Agreement between methods doesn't show that they're right.", "quantities": [{"quantity": "the lowest temperature at which the film grows, limited or not, in K", "methods_and_checks": ["Our own mean-field simulations of thermal ALD on one face of the film, every 25 °C from 50 to 650 °C, with rate constants from plane-wave DFT: rev-vdW-DF2's structures and vibrations, and each functional's single points. Doses are 10 Pa of the precursor for 2 s and 100 Pa of each co-reactant for 10 s. optB88-vdW is close kin to rev-vdW-DF2, and RPBE has no dispersion, which can give a molecule a false barrier to landing. The model has only the film's own surface and buries free carbon only where a quantity says so, so it can miss the decomposition that ends a real window. It assumes that by-products never return, so that an uphill cycle can run, that a dose of Si or B limits itself, and that just one layer of a compound film can react in a cycle, and mixes freely. It also assumes that H and a co-reactant's own species don't crowd the precursor's, though in DFT's layers they do. Many windows rest on that, so a note gives rev-vdW-DF2's value with shared crowding where it differs. Each cycle has its own list of steps, whose choice can change a carbon-bearing precursor's growth hundreds of times, and decide whether there is any. A full layer can jam, since a step's products need their whole size in it, which can give a false lack of growth. Growth can be very sensitive to those sizes: making one residue 7% smaller cut one cycle's a hundredfold, and giving fragments that differ only in H their own sizes, in place of one, moved some onsets by over 200 K, in several functionals alike. Growth counts as the film's where it's near its composition, the precursor doesn't go on depositing with its residues, and no one foreign solid stays favoured, with over one atom a nm² of its foreign elements on the face, through all the doses (in unlimited growth, the precursor's) of the last cycle, or of most of the last ones where they swing. One usually is after some dose, so a real film may be impure. Growth doesn't count as self-limited where a longer dose of the precursor, or of a co-reactant with Al or Zn, was found to raise the deposit steeply, to several layers. All four functionals put every checked deposition from a halide, a carbonyl or RuO4 too far uphill, by about half of its enthalpy's mean size, so a lack of growth, or etching, may be false even where they agree. This model missed our pass mark against published processes (70% of each outcome right, and temperatures within 50 K, better than guessing their median and 75% in order). So did an earlier version, whose cases guided its changes. It ran at its own doses, on flat faces, and is fitted to no case, but wasn't built blind to any. Growth counted, self-limited or not, at any temperature that the paper tried, unless one foreign solid stayed favoured. The figures are rev-vdW-DF2's. Its new cases are too few for a pass. Of 6 processes that grew the metal, it grew it in 3, but all of those are just old cases with one more dose. In 6 that grew an oxide or a nitride, it grew no metal, but nothing else either. For 7 precursors, its temperatures of decomposition were a mean 219 K from the published ones (42% of the absolute temperature; +162 K with its sign), or 120 K (23%; +40 K) if their carbon can become graphite, against 85 K for guessing their median. Many of the published ones are only upper bounds, and one is disputed. On the old cases, which are no test of the changes, it grew the metal in 19 of the 24 that did (RPBE in 4, and rev-vdW-DF2 in 2 if every adsorbate crowds every other), and wrongly in 3 of the 11 that didn't. It was off by 78 K (16%; +58 K) in 18 lowest reported temperatures of growth, against 47 K for guessing, and by 267 K (50%; +255 K) in 8 of decomposition, or 126 K (24%; +37 K) with graphite, against 86 K. Temperatures outside 50 to 650 °C count as those ends, and without graphite 9 of the 15 precursors didn't decompose below 650 °C. Most of the processes that grew the metal burn the ligands of Ru, Rh or Ir, and none confirms the model's growth from a chloride, or of a silicide or an aluminide. The model also missed our pass mark on published processes for Co, Cu, Ni, Pt, W and four nitrides, with no silicide or aluminide among them. They were listed beforehand, but the model was then changed after runs on closely related cycles, and a few weren't calculated. In rev-vdW-DF2 it grew the metal in 13 of 15 that did (7 if every adsorbate crowds every other, and 4 in RPBE), though two of those were only a Cu precursor's own decomposition. The count stayed at 13 until more of nitrogen's steps were added, which made it 14, but that came after these results had been seen, so the gain is no test. It grew the metal in just 2 of 12 more that had been set aside as poorer tests. It grew a conducting nitride in 2 of 10 that did, and only from 450 °C. Of 28 that gave an oxide, another nitride or nothing, it wrongly grew the conductor in 11 (4 with that crowding), and nothing in 14. With O₂ or O₃ as the only co-reactant, all 12 processes of Co, Cu, Ni and W really gave oxides, but it gave the metal in 7. It was off by a mean 122 K (23% of the absolute temperature; +89 K with its sign) in 11 lowest reported temperatures of growth, most of all on the nitrides, against 79 K for guessing their median. In 11 temperatures of decomposition, many only bounds and none on Cu or Ni, it was off by 264 K (51%; +264 K), or 135 K (26%; +84 K) with graphite, against 66 K. Those figures count as 650 °C the 2 that didn't grow below that, and the 7 that didn't decompose (1 with graphite)."], "members": [{"member": "NiSi(010)", "note": "None up to 923 K in rev-vdW-DF2 and r²SCAN+rVV10. Perhaps lower in optB88-vdW. At 50 °C in optB88-vdW the deposit's ratio of Si to Ni is over an eighth off 1, so some or all of it is another silicide or the metal, though it counts as NiSi. Any metal from the precursor by itself grows at this compound face's rates, though it would soon cover the face, so such growth may be false. As the precursor lands, a ligand already lets go of much of its hold on the metal, so its binding includes that, and its first barriers aren't those of the whole molecule. Whether a search finds such a form is partly chance, and can make similar precursors' binding differ by over 2 eV. The precursor's carbon has no sink in the model's main runs, so any that stays shuts the face, and limits the growth by assumption. A lack of deposition by the precursor alone, or a window's upper end, is therefore no sign that it's stable. In the other limit, if its carbon can also become graphite with no barrier, which may be too easy, the precursor alone first goes on depositing at 150 °C in rev-vdW-DF2. Only bare C atoms and chains become graphite, so any other fragments can jam the face, and delay that by over 100 K. Growth counts as self-limited at 175 °C in rev-vdW-DF2, though it's unlimited at a lower temperature. Only thresholds tell the two apart, so it may still rise in step with the dose. At 75 and 125 °C in rev-vdW-DF2; 100 °C in r²SCAN+rVV10; 75 and 125 °C in optB88-vdW; 175 to 200 °C in RPBE the cycles don't settle, but swing, and their mean is given. Such swings need the model's uniform layer, and may not be real. Near or below the simulated amounts of Ni*, DFT's layers rebuild the face or react, so their saturation is unsure, and a real face may go on reacting.", "optB88-vdW": 323.0, "RPBE": 348.0}, {"member": "NiSi(111)", "note": "None up to 923 K in rev-vdW-DF2, r²SCAN+rVV10, optB88-vdW and RPBE. The cycles already deposit from 498 K in rev-vdW-DF2 (solid C) and 623 K in RPBE (solid C), and only the favouring of that solid keeps this from counting. How much of it would form wasn't calculated. Any metal from the precursor by itself grows at this compound face's rates, though it would soon cover the face, so such growth may be false. The precursor's carbon has no sink in the model's main runs, so any that stays shuts the face, and limits the growth by assumption. A lack of deposition by the precursor alone, or a window's upper end, is therefore no sign that it's stable. In the other limit, if its carbon can also become graphite with no barrier, which may be too easy, the precursor alone first goes on depositing at 325 °C in rev-vdW-DF2. Only bare C atoms and chains become graphite, so any other fragments can jam the face, and delay that by over 100 K. Growth counts as self-limited at 350 to 375 °C in rev-vdW-DF2; 350 °C in r²SCAN+rVV10, but may not be saturated, since at up to 100 K less the deposit rises steeply with a longer dose. In rev-vdW-DF2 at 375 to 400 °C a dose converts or removes nearly all of the main solid in the one layer within reach, so with a deeper reach it might go on."}, {"member": "NiSi₂(111)", "note": "None up to 923 K in optB88-vdW and RPBE. With shared crowding, 448 K. The cycles already deposit from 448 K in optB88-vdW (solid SiC), and only the favouring of that solid keeps this from counting. How much of it would form wasn't calculated. At 175 °C, in most or all of the last cycles, rev-vdW-DF2 favours solid C after Ni(CH2CHCH2)2, by 0.82 eV an atom. The model keeps such atoms on top, for another dose to remove, so a real film may be less pure, or that solid. Any metal from the precursor by itself grows at this compound face's rates, though it would soon cover the face, so such growth may be false. The precursor's carbon has no sink in the model's main runs, so any that stays shuts the face, and limits the growth by assumption. A lack of deposition by the precursor alone, or a window's upper end, is therefore no sign that it's stable. In the other limit, if its carbon can also become graphite with no barrier, which may be too easy, the precursor alone first goes on depositing at 250 °C in rev-vdW-DF2. Only bare C atoms and chains become graphite, so any other fragments can jam the face, and delay that by over 100 K. At 225 °C in RPBE, where no growth is given, Ni starts to deposit within 200 more cycles, though perhaps not as the pure film. A functional was run so long at one temperature at most, so growth may start late at others too. At 175 °C in rev-vdW-DF2; 275 °C in r²SCAN+rVV10 the cycles don't settle, but swing, and their mean is given. Such swings need the model's uniform layer, and may not be real. In rev-vdW-DF2 at 100 to 350 °C a dose converts or removes nearly all of the main solid in the one layer within reach, so with a deeper reach it might go on. Near or below the simulated amounts of Ni* and CH2CHCH2*, DFT's layers rebuild the face or react, so their saturation is unsure, and a real face may go on reacting.", "rev-vdW-DF2": 423.0, "r²SCAN+rVV10": 498.0}, {"member": "δ-Ni₂Si(100)", "note": "None up to 923 K in rev-vdW-DF2, r²SCAN+rVV10, optB88-vdW and RPBE. Any metal from the precursor by itself grows at this compound face's rates, though it would soon cover the face, so such growth may be false. As the precursor lands, a ligand already lets go of much of its hold on the metal, so its binding includes that, and its first barriers aren't those of the whole molecule. Whether a search finds such a form is partly chance, and can make similar precursors' binding differ by over 2 eV. The precursor's carbon has no sink in the model's main runs, so any that stays shuts the face, and limits the growth by assumption. A lack of deposition by the precursor alone, or a window's upper end, is therefore no sign that it's stable. In the other limit, if its carbon can also become graphite with no barrier, which may be too easy, the precursor alone first goes on depositing at 125 °C in rev-vdW-DF2. Only bare C atoms and chains become graphite, so any other fragments can jam the face, and delay that by over 100 K. Growth counts as self-limited at 150 °C in optB88-vdW, though it's unlimited at a lower temperature. Only thresholds tell the two apart, so it may still rise in step with the dose. In rev-vdW-DF2 at 175 to 300 °C a dose converts or removes nearly all of the main solid in the one layer within reach, so with a deeper reach it might go on. Near or below the simulated amounts of Si*, DFT's layers rebuild the face or react, so their saturation is unsure, and a real face may go on reacting."}]}, {"quantity": "the lowest temperature at which the precursor by itself goes on depositing its metal, or a carbide, nitride, oxide or phosphide of it, in K", "methods_and_checks": ["Our own mean-field simulations of thermal ALD on one face of the film, every 25 °C from 50 to 650 °C, with rate constants from plane-wave DFT: rev-vdW-DF2's structures and vibrations, and each functional's single points. Doses are 10 Pa of the precursor for 2 s and 100 Pa of each co-reactant for 10 s. optB88-vdW is close kin to rev-vdW-DF2, and RPBE has no dispersion, which can give a molecule a false barrier to landing. The model has only the film's own surface and buries free carbon only where a quantity says so, so it can miss the decomposition that ends a real window. It assumes that by-products never return, so that an uphill cycle can run, that a dose of Si or B limits itself, and that just one layer of a compound film can react in a cycle, and mixes freely. It also assumes that H and a co-reactant's own species don't crowd the precursor's, though in DFT's layers they do. Many windows rest on that, so a note gives rev-vdW-DF2's value with shared crowding where it differs. Each cycle has its own list of steps, whose choice can change a carbon-bearing precursor's growth hundreds of times, and decide whether there is any. A full layer can jam, since a step's products need their whole size in it, which can give a false lack of growth. Growth can be very sensitive to those sizes: making one residue 7% smaller cut one cycle's a hundredfold, and giving fragments that differ only in H their own sizes, in place of one, moved some onsets by over 200 K, in several functionals alike. Growth counts as the film's where it's near its composition, the precursor doesn't go on depositing with its residues, and no one foreign solid stays favoured, with over one atom a nm² of its foreign elements on the face, through all the doses (in unlimited growth, the precursor's) of the last cycle, or of most of the last ones where they swing. One usually is after some dose, so a real film may be impure. Growth doesn't count as self-limited where a longer dose of the precursor, or of a co-reactant with Al or Zn, was found to raise the deposit steeply, to several layers. All four functionals put every checked deposition from a halide, a carbonyl or RuO4 too far uphill, by about half of its enthalpy's mean size, so a lack of growth, or etching, may be false even where they agree. This model missed our pass mark against published processes (70% of each outcome right, and temperatures within 50 K, better than guessing their median and 75% in order). So did an earlier version, whose cases guided its changes. It ran at its own doses, on flat faces, and is fitted to no case, but wasn't built blind to any. Growth counted, self-limited or not, at any temperature that the paper tried, unless one foreign solid stayed favoured. The figures are rev-vdW-DF2's. Its new cases are too few for a pass. Of 6 processes that grew the metal, it grew it in 3, but all of those are just old cases with one more dose. In 6 that grew an oxide or a nitride, it grew no metal, but nothing else either. For 7 precursors, its temperatures of decomposition were a mean 219 K from the published ones (42% of the absolute temperature; +162 K with its sign), or 120 K (23%; +40 K) if their carbon can become graphite, against 85 K for guessing their median. Many of the published ones are only upper bounds, and one is disputed. On the old cases, which are no test of the changes, it grew the metal in 19 of the 24 that did (RPBE in 4, and rev-vdW-DF2 in 2 if every adsorbate crowds every other), and wrongly in 3 of the 11 that didn't. It was off by 78 K (16%; +58 K) in 18 lowest reported temperatures of growth, against 47 K for guessing, and by 267 K (50%; +255 K) in 8 of decomposition, or 126 K (24%; +37 K) with graphite, against 86 K. Temperatures outside 50 to 650 °C count as those ends, and without graphite 9 of the 15 precursors didn't decompose below 650 °C. Most of the processes that grew the metal burn the ligands of Ru, Rh or Ir, and none confirms the model's growth from a chloride, or of a silicide or an aluminide. The model also missed our pass mark on published processes for Co, Cu, Ni, Pt, W and four nitrides, with no silicide or aluminide among them. They were listed beforehand, but the model was then changed after runs on closely related cycles, and a few weren't calculated. In rev-vdW-DF2 it grew the metal in 13 of 15 that did (7 if every adsorbate crowds every other, and 4 in RPBE), though two of those were only a Cu precursor's own decomposition. The count stayed at 13 until more of nitrogen's steps were added, which made it 14, but that came after these results had been seen, so the gain is no test. It grew the metal in just 2 of 12 more that had been set aside as poorer tests. It grew a conducting nitride in 2 of 10 that did, and only from 450 °C. Of 28 that gave an oxide, another nitride or nothing, it wrongly grew the conductor in 11 (4 with that crowding), and nothing in 14. With O₂ or O₃ as the only co-reactant, all 12 processes of Co, Cu, Ni and W really gave oxides, but it gave the metal in 7. It was off by a mean 122 K (23% of the absolute temperature; +89 K with its sign) in 11 lowest reported temperatures of growth, most of all on the nitrides, against 79 K for guessing their median. In 11 temperatures of decomposition, many only bounds and none on Cu or Ni, it was off by 264 K (51%; +264 K), or 135 K (26%; +84 K) with graphite, against 66 K. Those figures count as 650 °C the 2 that didn't grow below that, and the 7 that didn't decompose (1 with graphite)."], "members": [{"member": "NiSi(010)", "note": "With shared crowding, 523 K. Any metal from the precursor by itself grows at this compound face's rates, though it would soon cover the face, so such growth may be false. As the precursor lands, a ligand already lets go of much of its hold on the metal, so its binding includes that, and its first barriers aren't those of the whole molecule. Whether a search finds such a form is partly chance, and can make similar precursors' binding differ by over 2 eV. The precursor's carbon has no sink in the model's main runs, so any that stays shuts the face, and limits the growth by assumption. A lack of deposition by the precursor alone, or a window's upper end, is therefore no sign that it's stable. In the other limit, if its carbon can also become graphite with no barrier, which may be too easy, the precursor alone first goes on depositing at 150 °C in rev-vdW-DF2. Only bare C atoms and chains become graphite, so any other fragments can jam the face, and delay that by over 100 K. Near or below the simulated amounts of Ni*, DFT's layers rebuild the face or react, so their saturation is unsure, and a real face may go on reacting.", "rev-vdW-DF2": 448.0, "r²SCAN+rVV10": 498.0, "optB88-vdW": 473.0, "RPBE": 473.0}, {"member": "NiSi(111)", "note": "With shared crowding, 673 K. Any metal from the precursor by itself grows at this compound face's rates, though it would soon cover the face, so such growth may be false. The precursor's carbon has no sink in the model's main runs, so any that stays shuts the face, and limits the growth by assumption. A lack of deposition by the precursor alone, or a window's upper end, is therefore no sign that it's stable. In the other limit, if its carbon can also become graphite with no barrier, which may be too easy, the precursor alone first goes on depositing at 325 °C in rev-vdW-DF2. Only bare C atoms and chains become graphite, so any other fragments can jam the face, and delay that by over 100 K.", "rev-vdW-DF2": 573.0, "r²SCAN+rVV10": 598.0, "optB88-vdW": 598.0, "RPBE": 648.0}, {"member": "NiSi₂(111)", "note": "With shared crowding, 548 K. Any metal from the precursor by itself grows at this compound face's rates, though it would soon cover the face, so such growth may be false. The precursor's carbon has no sink in the model's main runs, so any that stays shuts the face, and limits the growth by assumption. A lack of deposition by the precursor alone, or a window's upper end, is therefore no sign that it's stable. In the other limit, if its carbon can also become graphite with no barrier, which may be too easy, the precursor alone first goes on depositing at 250 °C in rev-vdW-DF2. Only bare C atoms and chains become graphite, so any other fragments can jam the face, and delay that by over 100 K. Near or below the simulated amounts of Ni* and CH2CHCH2*, DFT's layers rebuild the face or react, so their saturation is unsure, and a real face may go on reacting.", "rev-vdW-DF2": 523.0, "r²SCAN+rVV10": 523.0, "optB88-vdW": 523.0, "RPBE": 498.0}, {"member": "δ-Ni₂Si(100)", "note": "With shared crowding, 323 K. Any metal from the precursor by itself grows at this compound face's rates, though it would soon cover the face, so such growth may be false. As the precursor lands, a ligand already lets go of much of its hold on the metal, so its binding includes that, and its first barriers aren't those of the whole molecule. Whether a search finds such a form is partly chance, and can make similar precursors' binding differ by over 2 eV. The precursor's carbon has no sink in the model's main runs, so any that stays shuts the face, and limits the growth by assumption. A lack of deposition by the precursor alone, or a window's upper end, is therefore no sign that it's stable. In the other limit, if its carbon can also become graphite with no barrier, which may be too easy, the precursor alone first goes on depositing at 125 °C in rev-vdW-DF2. Only bare C atoms and chains become graphite, so any other fragments can jam the face, and delay that by over 100 K.", "rev-vdW-DF2": 398.0, "r²SCAN+rVV10": 423.0, "optB88-vdW": 398.0, "RPBE": 373.0}], "agreement": {"margin": 25.0, "all methods but RPBE": {"on_each_member's_sign": {"agree": 4, "disagree": 0}, "on_each_pair's_order": {"agree": 5, "disagree": 0, "too_close_to_tell": 1}}, "all methods": {"on_each_member's_sign": {"agree": 4, "disagree": 0}, "on_each_pair's_order": {"agree": 5, "disagree": 0, "too_close_to_tell": 1}}, "r²SCAN+rVV10 against rev-vdW-DF2": {"on_each_member's_sign": {"agree": 4, "disagree": 0}, "on_each_pair's_order": {"agree": 5, "disagree": 0, "too_close_to_tell": 1}, "mean_difference": 25.0, "mean_absolute_difference_as_percent_of_the_mean_size": 5.1, "mean_absolute_difference_in_changes_between_members_as_percent_of_their_mean_size": 25.0}, "optB88-vdW against rev-vdW-DF2": {"on_each_member's_sign": {"agree": 4, "disagree": 0}, "on_each_pair's_order": {"agree": 6, "disagree": 0}, "mean_difference": 12.5, "mean_absolute_difference_as_percent_of_the_mean_size": 2.6, "mean_absolute_difference_in_changes_between_members_as_percent_of_their_mean_size": 16.7}, "RPBE against rev-vdW-DF2": {"on_each_member's_sign": {"agree": 4, "disagree": 0}, "on_each_pair's_order": {"agree": 5, "disagree": 0, "too_close_to_tell": 1}, "mean_difference": 12.5, "mean_absolute_difference_as_percent_of_the_mean_size": 7.7, "mean_absolute_difference_in_changes_between_members_as_percent_of_their_mean_size": 58.3}}}, {"quantity": "the lowest temperature at which one dose of the precursor by itself leaves a C atom a nm² in broken ligands, in K", "methods_and_checks": ["Our own mean-field simulations of thermal ALD on one face of the film, every 25 °C from 50 to 650 °C, with rate constants from plane-wave DFT: rev-vdW-DF2's structures and vibrations, and each functional's single points. Doses are 10 Pa of the precursor for 2 s and 100 Pa of each co-reactant for 10 s. optB88-vdW is close kin to rev-vdW-DF2, and RPBE has no dispersion, which can give a molecule a false barrier to landing. The model has only the film's own surface and buries free carbon only where a quantity says so, so it can miss the decomposition that ends a real window. It assumes that by-products never return, so that an uphill cycle can run, that a dose of Si or B limits itself, and that just one layer of a compound film can react in a cycle, and mixes freely. It also assumes that H and a co-reactant's own species don't crowd the precursor's, though in DFT's layers they do. Many windows rest on that, so a note gives rev-vdW-DF2's value with shared crowding where it differs. Each cycle has its own list of steps, whose choice can change a carbon-bearing precursor's growth hundreds of times, and decide whether there is any. A full layer can jam, since a step's products need their whole size in it, which can give a false lack of growth. Growth can be very sensitive to those sizes: making one residue 7% smaller cut one cycle's a hundredfold, and giving fragments that differ only in H their own sizes, in place of one, moved some onsets by over 200 K, in several functionals alike. Growth counts as the film's where it's near its composition, the precursor doesn't go on depositing with its residues, and no one foreign solid stays favoured, with over one atom a nm² of its foreign elements on the face, through all the doses (in unlimited growth, the precursor's) of the last cycle, or of most of the last ones where they swing. One usually is after some dose, so a real film may be impure. Growth doesn't count as self-limited where a longer dose of the precursor, or of a co-reactant with Al or Zn, was found to raise the deposit steeply, to several layers. All four functionals put every checked deposition from a halide, a carbonyl or RuO4 too far uphill, by about half of its enthalpy's mean size, so a lack of growth, or etching, may be false even where they agree. This model missed our pass mark against published processes (70% of each outcome right, and temperatures within 50 K, better than guessing their median and 75% in order). So did an earlier version, whose cases guided its changes. It ran at its own doses, on flat faces, and is fitted to no case, but wasn't built blind to any. Growth counted, self-limited or not, at any temperature that the paper tried, unless one foreign solid stayed favoured. The figures are rev-vdW-DF2's. Its new cases are too few for a pass. Of 6 processes that grew the metal, it grew it in 3, but all of those are just old cases with one more dose. In 6 that grew an oxide or a nitride, it grew no metal, but nothing else either. For 7 precursors, its temperatures of decomposition were a mean 219 K from the published ones (42% of the absolute temperature; +162 K with its sign), or 120 K (23%; +40 K) if their carbon can become graphite, against 85 K for guessing their median. Many of the published ones are only upper bounds, and one is disputed. On the old cases, which are no test of the changes, it grew the metal in 19 of the 24 that did (RPBE in 4, and rev-vdW-DF2 in 2 if every adsorbate crowds every other), and wrongly in 3 of the 11 that didn't. It was off by 78 K (16%; +58 K) in 18 lowest reported temperatures of growth, against 47 K for guessing, and by 267 K (50%; +255 K) in 8 of decomposition, or 126 K (24%; +37 K) with graphite, against 86 K. Temperatures outside 50 to 650 °C count as those ends, and without graphite 9 of the 15 precursors didn't decompose below 650 °C. Most of the processes that grew the metal burn the ligands of Ru, Rh or Ir, and none confirms the model's growth from a chloride, or of a silicide or an aluminide. The model also missed our pass mark on published processes for Co, Cu, Ni, Pt, W and four nitrides, with no silicide or aluminide among them. They were listed beforehand, but the model was then changed after runs on closely related cycles, and a few weren't calculated. In rev-vdW-DF2 it grew the metal in 13 of 15 that did (7 if every adsorbate crowds every other, and 4 in RPBE), though two of those were only a Cu precursor's own decomposition. The count stayed at 13 until more of nitrogen's steps were added, which made it 14, but that came after these results had been seen, so the gain is no test. It grew the metal in just 2 of 12 more that had been set aside as poorer tests. It grew a conducting nitride in 2 of 10 that did, and only from 450 °C. Of 28 that gave an oxide, another nitride or nothing, it wrongly grew the conductor in 11 (4 with that crowding), and nothing in 14. With O₂ or O₃ as the only co-reactant, all 12 processes of Co, Cu, Ni and W really gave oxides, but it gave the metal in 7. It was off by a mean 122 K (23% of the absolute temperature; +89 K with its sign) in 11 lowest reported temperatures of growth, most of all on the nitrides, against 79 K for guessing their median. In 11 temperatures of decomposition, many only bounds and none on Cu or Ni, it was off by 264 K (51%; +264 K), or 135 K (26%; +84 K) with graphite, against 66 K. Those figures count as 650 °C the 2 that didn't grow below that, and the 7 that didn't decompose (1 with graphite)."], "members": [{"member": "NiSi(010)", "note": "Perhaps lower in rev-vdW-DF2, r²SCAN+rVV10, optB88-vdW and RPBE. With shared crowding, 373 K. Any metal from the precursor by itself grows at this compound face's rates, though it would soon cover the face, so such growth may be false. As the precursor lands, a ligand already lets go of much of its hold on the metal, so its binding includes that, and its first barriers aren't those of the whole molecule. Whether a search finds such a form is partly chance, and can make similar precursors' binding differ by over 2 eV. The precursor's carbon has no sink in the model's main runs, so any that stays shuts the face, and limits the growth by assumption. A lack of deposition by the precursor alone, or a window's upper end, is therefore no sign that it's stable. In the other limit, if its carbon can also become graphite with no barrier, which may be too easy, the precursor alone first goes on depositing at 150 °C in rev-vdW-DF2. Only bare C atoms and chains become graphite, so any other fragments can jam the face, and delay that by over 100 K. Near or below the simulated amounts of Ni*, DFT's layers rebuild the face or react, so their saturation is unsure, and a real face may go on reacting.", "rev-vdW-DF2": 323.0, "r²SCAN+rVV10": 323.0, "optB88-vdW": 323.0, "RPBE": 323.0}, {"member": "NiSi(111)", "note": "Perhaps lower in rev-vdW-DF2, r²SCAN+rVV10, optB88-vdW and RPBE. With shared crowding, 548 K. Any metal from the precursor by itself grows at this compound face's rates, though it would soon cover the face, so such growth may be false. The precursor's carbon has no sink in the model's main runs, so any that stays shuts the face, and limits the growth by assumption. A lack of deposition by the precursor alone, or a window's upper end, is therefore no sign that it's stable. In the other limit, if its carbon can also become graphite with no barrier, which may be too easy, the precursor alone first goes on depositing at 325 °C in rev-vdW-DF2. Only bare C atoms and chains become graphite, so any other fragments can jam the face, and delay that by over 100 K.", "rev-vdW-DF2": 323.0, "r²SCAN+rVV10": 323.0, "optB88-vdW": 323.0, "RPBE": 323.0}, {"member": "NiSi₂(111)", "note": "Perhaps lower in rev-vdW-DF2, r²SCAN+rVV10, optB88-vdW and RPBE. With shared crowding, 473 K. Any metal from the precursor by itself grows at this compound face's rates, though it would soon cover the face, so such growth may be false. The precursor's carbon has no sink in the model's main runs, so any that stays shuts the face, and limits the growth by assumption. A lack of deposition by the precursor alone, or a window's upper end, is therefore no sign that it's stable. In the other limit, if its carbon can also become graphite with no barrier, which may be too easy, the precursor alone first goes on depositing at 250 °C in rev-vdW-DF2. Only bare C atoms and chains become graphite, so any other fragments can jam the face, and delay that by over 100 K. Near or below the simulated amounts of Ni* and CH2CHCH2*, DFT's layers rebuild the face or react, so their saturation is unsure, and a real face may go on reacting.", "rev-vdW-DF2": 323.0, "r²SCAN+rVV10": 323.0, "optB88-vdW": 323.0, "RPBE": 323.0}, {"member": "δ-Ni₂Si(100)", "note": "Perhaps lower in rev-vdW-DF2, r²SCAN+rVV10, optB88-vdW and RPBE. Any metal from the precursor by itself grows at this compound face's rates, though it would soon cover the face, so such growth may be false. As the precursor lands, a ligand already lets go of much of its hold on the metal, so its binding includes that, and its first barriers aren't those of the whole molecule. Whether a search finds such a form is partly chance, and can make similar precursors' binding differ by over 2 eV. The precursor's carbon has no sink in the model's main runs, so any that stays shuts the face, and limits the growth by assumption. A lack of deposition by the precursor alone, or a window's upper end, is therefore no sign that it's stable. In the other limit, if its carbon can also become graphite with no barrier, which may be too easy, the precursor alone first goes on depositing at 125 °C in rev-vdW-DF2. Only bare C atoms and chains become graphite, so any other fragments can jam the face, and delay that by over 100 K.", "rev-vdW-DF2": 323.0, "r²SCAN+rVV10": 323.0, "optB88-vdW": 323.0, "RPBE": 323.0}], "agreement": {"margin": 25.0, "all methods but RPBE": {"on_each_member's_sign": {"agree": 4, "disagree": 0}, "on_each_pair's_order": {"agree": 0, "disagree": 0, "too_close_to_tell": 6}}, "all methods": {"on_each_member's_sign": {"agree": 4, "disagree": 0}, "on_each_pair's_order": {"agree": 0, "disagree": 0, "too_close_to_tell": 6}}, "r²SCAN+rVV10 against rev-vdW-DF2": {"on_each_member's_sign": {"agree": 4, "disagree": 0}, "on_each_pair's_order": {"agree": 0, "disagree": 0, "too_close_to_tell": 6}, "mean_difference": 0.0, "mean_absolute_difference_as_percent_of_the_mean_size": 0.0, "mean_absolute_difference_in_changes_between_members_as_percent_of_their_mean_size": null}, "optB88-vdW against rev-vdW-DF2": {"on_each_member's_sign": {"agree": 4, "disagree": 0}, "on_each_pair's_order": {"agree": 0, "disagree": 0, "too_close_to_tell": 6}, "mean_difference": 0.0, "mean_absolute_difference_as_percent_of_the_mean_size": 0.0, "mean_absolute_difference_in_changes_between_members_as_percent_of_their_mean_size": null}, "RPBE against rev-vdW-DF2": {"on_each_member's_sign": {"agree": 4, "disagree": 0}, "on_each_pair's_order": {"agree": 0, "disagree": 0, "too_close_to_tell": 6}, "mean_difference": 0.0, "mean_absolute_difference_as_percent_of_the_mean_size": 0.0, "mean_absolute_difference_in_changes_between_members_as_percent_of_their_mean_size": null}}}, {"quantity": "the lowest temperature at which the precursor by itself goes on depositing if its carbon can also become graphite with no barrier, in K", "methods_and_checks": ["Our own mean-field simulations of thermal ALD on one face of the film, every 25 °C from 50 to 650 °C, with rate constants from plane-wave DFT: rev-vdW-DF2's structures and vibrations, and each functional's single points. Doses are 10 Pa of the precursor for 2 s and 100 Pa of each co-reactant for 10 s. optB88-vdW is close kin to rev-vdW-DF2, and RPBE has no dispersion, which can give a molecule a false barrier to landing. The model has only the film's own surface and buries free carbon only where a quantity says so, so it can miss the decomposition that ends a real window. It assumes that by-products never return, so that an uphill cycle can run, that a dose of Si or B limits itself, and that just one layer of a compound film can react in a cycle, and mixes freely. It also assumes that H and a co-reactant's own species don't crowd the precursor's, though in DFT's layers they do. Many windows rest on that, so a note gives rev-vdW-DF2's value with shared crowding where it differs. Each cycle has its own list of steps, whose choice can change a carbon-bearing precursor's growth hundreds of times, and decide whether there is any. A full layer can jam, since a step's products need their whole size in it, which can give a false lack of growth. Growth can be very sensitive to those sizes: making one residue 7% smaller cut one cycle's a hundredfold, and giving fragments that differ only in H their own sizes, in place of one, moved some onsets by over 200 K, in several functionals alike. Growth counts as the film's where it's near its composition, the precursor doesn't go on depositing with its residues, and no one foreign solid stays favoured, with over one atom a nm² of its foreign elements on the face, through all the doses (in unlimited growth, the precursor's) of the last cycle, or of most of the last ones where they swing. One usually is after some dose, so a real film may be impure. Growth doesn't count as self-limited where a longer dose of the precursor, or of a co-reactant with Al or Zn, was found to raise the deposit steeply, to several layers. All four functionals put every checked deposition from a halide, a carbonyl or RuO4 too far uphill, by about half of its enthalpy's mean size, so a lack of growth, or etching, may be false even where they agree. This model missed our pass mark against published processes (70% of each outcome right, and temperatures within 50 K, better than guessing their median and 75% in order). So did an earlier version, whose cases guided its changes. It ran at its own doses, on flat faces, and is fitted to no case, but wasn't built blind to any. Growth counted, self-limited or not, at any temperature that the paper tried, unless one foreign solid stayed favoured. The figures are rev-vdW-DF2's. Its new cases are too few for a pass. Of 6 processes that grew the metal, it grew it in 3, but all of those are just old cases with one more dose. In 6 that grew an oxide or a nitride, it grew no metal, but nothing else either. For 7 precursors, its temperatures of decomposition were a mean 219 K from the published ones (42% of the absolute temperature; +162 K with its sign), or 120 K (23%; +40 K) if their carbon can become graphite, against 85 K for guessing their median. Many of the published ones are only upper bounds, and one is disputed. On the old cases, which are no test of the changes, it grew the metal in 19 of the 24 that did (RPBE in 4, and rev-vdW-DF2 in 2 if every adsorbate crowds every other), and wrongly in 3 of the 11 that didn't. It was off by 78 K (16%; +58 K) in 18 lowest reported temperatures of growth, against 47 K for guessing, and by 267 K (50%; +255 K) in 8 of decomposition, or 126 K (24%; +37 K) with graphite, against 86 K. Temperatures outside 50 to 650 °C count as those ends, and without graphite 9 of the 15 precursors didn't decompose below 650 °C. Most of the processes that grew the metal burn the ligands of Ru, Rh or Ir, and none confirms the model's growth from a chloride, or of a silicide or an aluminide. The model also missed our pass mark on published processes for Co, Cu, Ni, Pt, W and four nitrides, with no silicide or aluminide among them. They were listed beforehand, but the model was then changed after runs on closely related cycles, and a few weren't calculated. In rev-vdW-DF2 it grew the metal in 13 of 15 that did (7 if every adsorbate crowds every other, and 4 in RPBE), though two of those were only a Cu precursor's own decomposition. The count stayed at 13 until more of nitrogen's steps were added, which made it 14, but that came after these results had been seen, so the gain is no test. It grew the metal in just 2 of 12 more that had been set aside as poorer tests. It grew a conducting nitride in 2 of 10 that did, and only from 450 °C. Of 28 that gave an oxide, another nitride or nothing, it wrongly grew the conductor in 11 (4 with that crowding), and nothing in 14. With O₂ or O₃ as the only co-reactant, all 12 processes of Co, Cu, Ni and W really gave oxides, but it gave the metal in 7. It was off by a mean 122 K (23% of the absolute temperature; +89 K with its sign) in 11 lowest reported temperatures of growth, most of all on the nitrides, against 79 K for guessing their median. In 11 temperatures of decomposition, many only bounds and none on Cu or Ni, it was off by 264 K (51%; +264 K), or 135 K (26%; +84 K) with graphite, against 66 K. Those figures count as 650 °C the 2 that didn't grow below that, and the 7 that didn't decompose (1 with graphite)."], "members": [{"member": "NiSi(010)", "note": "With shared crowding, 523 K. Any metal from the precursor by itself grows at this compound face's rates, though it would soon cover the face, so such growth may be false. As the precursor lands, a ligand already lets go of much of its hold on the metal, so its binding includes that, and its first barriers aren't those of the whole molecule. Whether a search finds such a form is partly chance, and can make similar precursors' binding differ by over 2 eV. The precursor's carbon has no sink in the model's main runs, so any that stays shuts the face, and limits the growth by assumption. A lack of deposition by the precursor alone, or a window's upper end, is therefore no sign that it's stable. In the other limit, if its carbon can also become graphite with no barrier, which may be too easy, the precursor alone first goes on depositing at 150 °C in rev-vdW-DF2. Only bare C atoms and chains become graphite, so any other fragments can jam the face, and delay that by over 100 K. Near or below the simulated amounts of Ni*, DFT's layers rebuild the face or react, so their saturation is unsure, and a real face may go on reacting.", "rev-vdW-DF2": 423.0, "r²SCAN+rVV10": 448.0, "optB88-vdW": 423.0, "RPBE": 498.0}, {"member": "NiSi(111)", "note": "With shared crowding, 673 K. Any metal from the precursor by itself grows at this compound face's rates, though it would soon cover the face, so such growth may be false. The precursor's carbon has no sink in the model's main runs, so any that stays shuts the face, and limits the growth by assumption. A lack of deposition by the precursor alone, or a window's upper end, is therefore no sign that it's stable. In the other limit, if its carbon can also become graphite with no barrier, which may be too easy, the precursor alone first goes on depositing at 325 °C in rev-vdW-DF2. Only bare C atoms and chains become graphite, so any other fragments can jam the face, and delay that by over 100 K.", "rev-vdW-DF2": 598.0, "r²SCAN+rVV10": 598.0, "optB88-vdW": 598.0, "RPBE": 623.0}, {"member": "NiSi₂(111)", "note": "With shared crowding, 548 K. Any metal from the precursor by itself grows at this compound face's rates, though it would soon cover the face, so such growth may be false. The precursor's carbon has no sink in the model's main runs, so any that stays shuts the face, and limits the growth by assumption. A lack of deposition by the precursor alone, or a window's upper end, is therefore no sign that it's stable. In the other limit, if its carbon can also become graphite with no barrier, which may be too easy, the precursor alone first goes on depositing at 250 °C in rev-vdW-DF2. Only bare C atoms and chains become graphite, so any other fragments can jam the face, and delay that by over 100 K. Near or below the simulated amounts of Ni* and CH2CHCH2*, DFT's layers rebuild the face or react, so their saturation is unsure, and a real face may go on reacting.", "rev-vdW-DF2": 523.0, "r²SCAN+rVV10": 523.0, "optB88-vdW": 523.0, "RPBE": 498.0}, {"member": "δ-Ni₂Si(100)", "note": "With shared crowding, 323 K. Any metal from the precursor by itself grows at this compound face's rates, though it would soon cover the face, so such growth may be false. As the precursor lands, a ligand already lets go of much of its hold on the metal, so its binding includes that, and its first barriers aren't those of the whole molecule. Whether a search finds such a form is partly chance, and can make similar precursors' binding differ by over 2 eV. The precursor's carbon has no sink in the model's main runs, so any that stays shuts the face, and limits the growth by assumption. A lack of deposition by the precursor alone, or a window's upper end, is therefore no sign that it's stable. In the other limit, if its carbon can also become graphite with no barrier, which may be too easy, the precursor alone first goes on depositing at 125 °C in rev-vdW-DF2. Only bare C atoms and chains become graphite, so any other fragments can jam the face, and delay that by over 100 K.", "rev-vdW-DF2": 398.0, "r²SCAN+rVV10": 423.0, "optB88-vdW": 398.0, "RPBE": 373.0}], "agreement": {"margin": 25.0, "all methods but RPBE": {"on_each_member's_sign": {"agree": 4, "disagree": 0}, "on_each_pair's_order": {"agree": 5, "disagree": 0, "too_close_to_tell": 1}}, "all methods": {"on_each_member's_sign": {"agree": 4, "disagree": 0}, "on_each_pair's_order": {"agree": 4, "disagree": 0, "too_close_to_tell": 2}}, "r²SCAN+rVV10 against rev-vdW-DF2": {"on_each_member's_sign": {"agree": 4, "disagree": 0}, "on_each_pair's_order": {"agree": 5, "disagree": 0, "too_close_to_tell": 1}, "mean_difference": 12.5, "mean_absolute_difference_as_percent_of_the_mean_size": 2.6, "mean_absolute_difference_in_changes_between_members_as_percent_of_their_mean_size": 14.3}, "optB88-vdW against rev-vdW-DF2": {"on_each_member's_sign": {"agree": 4, "disagree": 0}, "on_each_pair's_order": {"agree": 5, "disagree": 0, "too_close_to_tell": 1}, "mean_difference": 0.0, "mean_absolute_difference_as_percent_of_the_mean_size": 0.0, "mean_absolute_difference_in_changes_between_members_as_percent_of_their_mean_size": 0.0}, "RPBE against rev-vdW-DF2": {"on_each_member's_sign": {"agree": 4, "disagree": 0}, "on_each_pair's_order": {"agree": 4, "disagree": 0, "too_close_to_tell": 2}, "mean_difference": 12.5, "mean_absolute_difference_as_percent_of_the_mean_size": 7.7, "mean_absolute_difference_in_changes_between_members_as_percent_of_their_mean_size": 50.0}}}, {"quantity": "the width of the film's window of self-limited growth up to 400 °C, in K (25 for each temperature in it)", "methods_and_checks": ["Our own mean-field simulations of thermal ALD on one face of the film, every 25 °C from 50 to 650 °C, with rate constants from plane-wave DFT: rev-vdW-DF2's structures and vibrations, and each functional's single points. Doses are 10 Pa of the precursor for 2 s and 100 Pa of each co-reactant for 10 s. optB88-vdW is close kin to rev-vdW-DF2, and RPBE has no dispersion, which can give a molecule a false barrier to landing. The model has only the film's own surface and buries free carbon only where a quantity says so, so it can miss the decomposition that ends a real window. It assumes that by-products never return, so that an uphill cycle can run, that a dose of Si or B limits itself, and that just one layer of a compound film can react in a cycle, and mixes freely. It also assumes that H and a co-reactant's own species don't crowd the precursor's, though in DFT's layers they do. Many windows rest on that, so a note gives rev-vdW-DF2's value with shared crowding where it differs. Each cycle has its own list of steps, whose choice can change a carbon-bearing precursor's growth hundreds of times, and decide whether there is any. A full layer can jam, since a step's products need their whole size in it, which can give a false lack of growth. Growth can be very sensitive to those sizes: making one residue 7% smaller cut one cycle's a hundredfold, and giving fragments that differ only in H their own sizes, in place of one, moved some onsets by over 200 K, in several functionals alike. Growth counts as the film's where it's near its composition, the precursor doesn't go on depositing with its residues, and no one foreign solid stays favoured, with over one atom a nm² of its foreign elements on the face, through all the doses (in unlimited growth, the precursor's) of the last cycle, or of most of the last ones where they swing. One usually is after some dose, so a real film may be impure. Growth doesn't count as self-limited where a longer dose of the precursor, or of a co-reactant with Al or Zn, was found to raise the deposit steeply, to several layers. All four functionals put every checked deposition from a halide, a carbonyl or RuO4 too far uphill, by about half of its enthalpy's mean size, so a lack of growth, or etching, may be false even where they agree. This model missed our pass mark against published processes (70% of each outcome right, and temperatures within 50 K, better than guessing their median and 75% in order). So did an earlier version, whose cases guided its changes. It ran at its own doses, on flat faces, and is fitted to no case, but wasn't built blind to any. Growth counted, self-limited or not, at any temperature that the paper tried, unless one foreign solid stayed favoured. The figures are rev-vdW-DF2's. Its new cases are too few for a pass. Of 6 processes that grew the metal, it grew it in 3, but all of those are just old cases with one more dose. In 6 that grew an oxide or a nitride, it grew no metal, but nothing else either. For 7 precursors, its temperatures of decomposition were a mean 219 K from the published ones (42% of the absolute temperature; +162 K with its sign), or 120 K (23%; +40 K) if their carbon can become graphite, against 85 K for guessing their median. Many of the published ones are only upper bounds, and one is disputed. On the old cases, which are no test of the changes, it grew the metal in 19 of the 24 that did (RPBE in 4, and rev-vdW-DF2 in 2 if every adsorbate crowds every other), and wrongly in 3 of the 11 that didn't. It was off by 78 K (16%; +58 K) in 18 lowest reported temperatures of growth, against 47 K for guessing, and by 267 K (50%; +255 K) in 8 of decomposition, or 126 K (24%; +37 K) with graphite, against 86 K. Temperatures outside 50 to 650 °C count as those ends, and without graphite 9 of the 15 precursors didn't decompose below 650 °C. Most of the processes that grew the metal burn the ligands of Ru, Rh or Ir, and none confirms the model's growth from a chloride, or of a silicide or an aluminide. The model also missed our pass mark on published processes for Co, Cu, Ni, Pt, W and four nitrides, with no silicide or aluminide among them. They were listed beforehand, but the model was then changed after runs on closely related cycles, and a few weren't calculated. In rev-vdW-DF2 it grew the metal in 13 of 15 that did (7 if every adsorbate crowds every other, and 4 in RPBE), though two of those were only a Cu precursor's own decomposition. The count stayed at 13 until more of nitrogen's steps were added, which made it 14, but that came after these results had been seen, so the gain is no test. It grew the metal in just 2 of 12 more that had been set aside as poorer tests. It grew a conducting nitride in 2 of 10 that did, and only from 450 °C. Of 28 that gave an oxide, another nitride or nothing, it wrongly grew the conductor in 11 (4 with that crowding), and nothing in 14. With O₂ or O₃ as the only co-reactant, all 12 processes of Co, Cu, Ni and W really gave oxides, but it gave the metal in 7. It was off by a mean 122 K (23% of the absolute temperature; +89 K with its sign) in 11 lowest reported temperatures of growth, most of all on the nitrides, against 79 K for guessing their median. In 11 temperatures of decomposition, many only bounds and none on Cu or Ni, it was off by 264 K (51%; +264 K), or 135 K (26%; +84 K) with graphite, against 66 K. Those figures count as 650 °C the 2 that didn't grow below that, and the 7 that didn't decompose (1 with graphite)."], "members": [{"member": "NiSi(010)", "note": "At 50 °C in optB88-vdW the deposit's ratio of Si to Ni is over an eighth off 1, so some or all of it is another silicide or the metal, though it counts as NiSi. Any metal from the precursor by itself grows at this compound face's rates, though it would soon cover the face, so such growth may be false. As the precursor lands, a ligand already lets go of much of its hold on the metal, so its binding includes that, and its first barriers aren't those of the whole molecule. Whether a search finds such a form is partly chance, and can make similar precursors' binding differ by over 2 eV. The precursor's carbon has no sink in the model's main runs, so any that stays shuts the face, and limits the growth by assumption. A lack of deposition by the precursor alone, or a window's upper end, is therefore no sign that it's stable. In the other limit, if its carbon can also become graphite with no barrier, which may be too easy, the precursor alone first goes on depositing at 150 °C in rev-vdW-DF2. Only bare C atoms and chains become graphite, so any other fragments can jam the face, and delay that by over 100 K. Growth counts as self-limited at 175 °C in rev-vdW-DF2, though it's unlimited at a lower temperature. Only thresholds tell the two apart, so it may still rise in step with the dose. At 75 and 125 °C in rev-vdW-DF2; 100 °C in r²SCAN+rVV10; 75 and 125 °C in optB88-vdW; 175 to 200 °C in RPBE the cycles don't settle, but swing, and their mean is given. Such swings need the model's uniform layer, and may not be real. Near or below the simulated amounts of Ni*, DFT's layers rebuild the face or react, so their saturation is unsure, and a real face may go on reacting.", "rev-vdW-DF2": 0.0, "r²SCAN+rVV10": 0.0, "optB88-vdW": 25.0, "RPBE": 25.0}, {"member": "NiSi(111)", "note": "Any metal from the precursor by itself grows at this compound face's rates, though it would soon cover the face, so such growth may be false. The precursor's carbon has no sink in the model's main runs, so any that stays shuts the face, and limits the growth by assumption. A lack of deposition by the precursor alone, or a window's upper end, is therefore no sign that it's stable. In the other limit, if its carbon can also become graphite with no barrier, which may be too easy, the precursor alone first goes on depositing at 325 °C in rev-vdW-DF2. Only bare C atoms and chains become graphite, so any other fragments can jam the face, and delay that by over 100 K. Growth counts as self-limited at 350 to 375 °C in rev-vdW-DF2; 350 °C in r²SCAN+rVV10, but may not be saturated, since at up to 100 K less the deposit rises steeply with a longer dose. In rev-vdW-DF2 at 375 to 400 °C a dose converts or removes nearly all of the main solid in the one layer within reach, so with a deeper reach it might go on.", "rev-vdW-DF2": 0.0, "r²SCAN+rVV10": 0.0, "optB88-vdW": 0.0, "RPBE": 0.0}, {"member": "NiSi₂(111)", "note": "With shared crowding, 100 K. At 175 °C, in most or all of the last cycles, rev-vdW-DF2 favours solid C after Ni(CH2CHCH2)2, by 0.82 eV an atom. The model keeps such atoms on top, for another dose to remove, so a real film may be less pure, or that solid. Any metal from the precursor by itself grows at this compound face's rates, though it would soon cover the face, so such growth may be false. The precursor's carbon has no sink in the model's main runs, so any that stays shuts the face, and limits the growth by assumption. A lack of deposition by the precursor alone, or a window's upper end, is therefore no sign that it's stable. In the other limit, if its carbon can also become graphite with no barrier, which may be too easy, the precursor alone first goes on depositing at 250 °C in rev-vdW-DF2. Only bare C atoms and chains become graphite, so any other fragments can jam the face, and delay that by over 100 K. At 225 °C in RPBE, where no growth is given, Ni starts to deposit within 200 more cycles, though perhaps not as the pure film. A functional was run so long at one temperature at most, so growth may start late at others too. At 175 °C in rev-vdW-DF2; 275 °C in r²SCAN+rVV10 the cycles don't settle, but swing, and their mean is given. Such swings need the model's uniform layer, and may not be real. In rev-vdW-DF2 at 100 to 350 °C a dose converts or removes nearly all of the main solid in the one layer within reach, so with a deeper reach it might go on. Near or below the simulated amounts of Ni* and CH2CHCH2*, DFT's layers rebuild the face or react, so their saturation is unsure, and a real face may go on reacting.", "rev-vdW-DF2": 50.0, "r²SCAN+rVV10": 50.0, "optB88-vdW": 0.0, "RPBE": 0.0}, {"member": "δ-Ni₂Si(100)", "note": "Any metal from the precursor by itself grows at this compound face's rates, though it would soon cover the face, so such growth may be false. As the precursor lands, a ligand already lets go of much of its hold on the metal, so its binding includes that, and its first barriers aren't those of the whole molecule. Whether a search finds such a form is partly chance, and can make similar precursors' binding differ by over 2 eV. The precursor's carbon has no sink in the model's main runs, so any that stays shuts the face, and limits the growth by assumption. A lack of deposition by the precursor alone, or a window's upper end, is therefore no sign that it's stable. In the other limit, if its carbon can also become graphite with no barrier, which may be too easy, the precursor alone first goes on depositing at 125 °C in rev-vdW-DF2. Only bare C atoms and chains become graphite, so any other fragments can jam the face, and delay that by over 100 K. Growth counts as self-limited at 150 °C in optB88-vdW, though it's unlimited at a lower temperature. Only thresholds tell the two apart, so it may still rise in step with the dose. In rev-vdW-DF2 at 175 to 300 °C a dose converts or removes nearly all of the main solid in the one layer within reach, so with a deeper reach it might go on. Near or below the simulated amounts of Si*, DFT's layers rebuild the face or react, so their saturation is unsure, and a real face may go on reacting.", "rev-vdW-DF2": 0.0, "r²SCAN+rVV10": 0.0, "optB88-vdW": 0.0, "RPBE": 0.0}], "agreement": {"margin": 25.0, "all methods but RPBE": {"on_each_member's_sign": {"agree": 0, "disagree": 0, "too_close_to_tell": 4}, "on_each_pair's_order": {"agree": 0, "disagree": 0, "too_close_to_tell": 6}}, "all methods": {"on_each_member's_sign": {"agree": 0, "disagree": 0, "too_close_to_tell": 4}, "on_each_pair's_order": {"agree": 0, "disagree": 0, "too_close_to_tell": 6}}, "r²SCAN+rVV10 against rev-vdW-DF2": {"on_each_member's_sign": {"agree": 1, "disagree": 0, "too_close_to_tell": 3}, "on_each_pair's_order": {"agree": 3, "disagree": 0, "too_close_to_tell": 3}, "mean_difference": 0.0, "mean_absolute_difference_as_percent_of_the_mean_size": null, "mean_absolute_difference_in_changes_between_members_as_percent_of_their_mean_size": null}, "optB88-vdW against rev-vdW-DF2": {"on_each_member's_sign": {"agree": 0, "disagree": 0, "too_close_to_tell": 4}, "on_each_pair's_order": {"agree": 0, "disagree": 0, "too_close_to_tell": 6}, "mean_difference": -6.25, "mean_absolute_difference_as_percent_of_the_mean_size": null, "mean_absolute_difference_in_changes_between_members_as_percent_of_their_mean_size": null}, "RPBE against rev-vdW-DF2": {"on_each_member's_sign": {"agree": 0, "disagree": 0, "too_close_to_tell": 4}, "on_each_pair's_order": {"agree": 0, "disagree": 0, "too_close_to_tell": 6}, "mean_difference": -6.25, "mean_absolute_difference_as_percent_of_the_mean_size": null, "mean_absolute_difference_in_changes_between_members_as_percent_of_their_mean_size": null}}}]}